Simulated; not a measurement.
{"material": "R-3c LaCuO₃(01-12) on I-4 ZnGa₂Se₄(100)", "family": "metals on semiconductors and insulators", "design": {"substrate": "ZnGa2Se4", "film": "LaCuO3", "fit": 1}, "method": "One abrupt interface between two stoichiometric slabs in vacuum, at 0 K, with the film strained to the substrate. Indices are on the axes of each space group's standard setting. Each crystal was relaxed beforehand in r²SCAN+rVV10 in VASP. The learned potential PET-MAD ranked its faces and endings, and with D3 chose the arrangement, and but for magnetic metals and some other magnets set the film's thinning and inner displacements and each slab's far face, which DFT holds as they are. r²SCAN+rVV10 in our DFT code (PAW, 480 eV, dipole correction) relaxed up to 6 Å on each side of the interface, and the same atoms of each slab alone, for up to three pairs of endings. The values are those of the pair with the highest work of separation less the cost of its two cuts, which is the potential's less what the bare slabs gain in DFT. Band edges are those of the unstrained bulk crystals in HSE06, plus any spin–orbit shift from r²SCAN in VASP, lined up by the atoms' potentials in each slab's middle, and followed to the interface along any field there.", "check_against_measurements": {"summary": "The barriers were compared with published measurements on 249 pairs, whatever face was measured and with a pair's two barriers related by its measured gap, and were 0.45 eV off for electrons and 0.53 for holes (root mean square), with the largest misses on wide gaps. Their differences between two substrates under one metal beat predicting none, though for electrons only narrowly without the gaps of over 5 eV, but those between two metals on one substrate didn't: they were 0.44 eV off against 0.38, though 70% of those measured at 0.2 eV or more had the right sign. The works were compared with those of 62 pairs, mostly from liquid drops on ceramics or glass and then raised by 28% (the median by which the solid metals' calculated surface energies exceed their liquids' measured surface tensions), and were 0.76 J/m² too high on average, most of all on nitrides, SiC and diamond, and their differences were worse than predicting none (1.04 against 0.54 J/m²). The dipole is unchecked. Where two metals' barriers were calculated to differ by 0.65 eV or more, the measured difference was typically a third of that, so a ranking of metals is the calculation's, and may not hold in real contacts. The 25 electron barriers that were calculated at 0.6 eV or less, with 1.5 eV or more for holes, were 0.5 eV too low on average. About a fifth of the library was added after this comparison: most of its magnets, ordered alloys and semimetals, every crystal of over 24 atoms, and those with Pr, Nd or a noble gas. Eleven electron barriers with those metals, seven of them Cr's, were then 0.77 eV off, or 0.43 without Cr on BN, which was 2.2 eV too low. Three more were stopped unfinished.", "properties": {"electron barrier": {"bar": "missed, with an error in a change of substrate of 0.63 eV, against a bar of 0.40 and 1.31 for predicting no change", "least_change_taken_as_resolved": "0.65 eV"}, "hole barrier": {"bar": "missed, with an error in a change of substrate of 0.80 eV, against a bar of 0.40 and 1.71 for predicting no change", "least_change_taken_as_resolved": "0.8 eV"}}, "failed": {"a barrier's change between two metals on one substrate": "an error of 0.44 eV, against a bar of 0.40 and 0.38 for predicting no change", "work of separation": "an error in a change of 1.04 J/m², against a bar of 0.45 and 0.54 for predicting no change"}}, "known_limit": "Against measurements of liquid metals on crystals with a gap, this method's works of separation did worse than predicting no change. They are those of ideal, clean faces, and can be many times the measured ones, above all on diamond, SiC and nitrides. Our DFT code often warns that a k-mesh, which is shifted off Γ, lacks the crystal's symmetry. For 107 bulk crystals with that warning, the HSE06 gaps were within 0.1 eV of VASP's. Its effect on the slabs is untested.", "warnings": ["Nothing tests how far the two crystals would react in time, or whether this interface could be grown. Other faces, endings or oxygen contents can give very different values."], "caution": "Some of these results are doubtful; see the notes after them.", "substrate": {"formula": "ZnGa2Se4", "space_group": "I-4", "lattice_lengths_A": [5.533, 5.533, 10.876], "face": "(100)", "cells_in_the_ending": 1, "outer_planes_before_relaxing": "Se₂, ZnGa₂ at 1.5 Å, Se₄ at 2.9 Å (the cut goes through a plane of Se₄, and leaves it partly filled, with Se₂)", "on_the_relaxed_bare_face": "each element's outermost atom lies at a depth of 0.0 Å for Se, 1.3 Å for Ga and 1.8 Å for Zn", "hse06_gap_eV": 2.43, "r2scan_rvv10_gap_without_spin_orbit_coupling_eV": 2.05, "spin_orbit_coupling_included": true, "bare_ionisation_energy_eV": 6.77, "bare_electron_affinity_eV": 4.34}, "film": {"formula": "LaCuO3", "space_group": "R-3c", "lattice_lengths_A": [5.47, 5.47, 13.144], "face": "(01-12)", "cells_in_the_ending": 1, "outer_planes_before_relaxing": "Cu₂O₂, O₂ at 0.4 Å, La₂O₂ at 2.1 Å", "on_the_relaxed_bare_face": "each element's outermost atom lies at a depth of 0.0 Å for Cu, 0.2 Å for O and 1.8 Å for La", "note": "The lattice lengths are the unstrained crystal's, and the bare levels the strained film's.", "bare_work_function_eV": 6.42}, "fit": "2 cells of LaCuO₃(01-12) on 1 of ZnGa₂Se₄(100), with [2-1-10] along [010], in 60.2 Å² and 109 atoms; the film is strained by +1.1% and +0.7% in the plane and −0.6% along its normal", "values": {"electron_barrier_eV": 1.49, "hole_barrier_eV": 0.94, "work_of_separation_J_per_m2": 0.86, "shortest_distance_across_A": 1.8, "interface_dipole_eV": 0.59}, "standard_errors": {}, "definitions": {"electron_barrier_eV": "The substrate's conduction edge less the Fermi level.", "hole_barrier_eV": "The Fermi level less the substrate's valence edge.", "work_of_separation_J_per_m2": "The energy to part the interface into two relaxed slabs, with the film still strained.", "shortest_distance_across_A": "The shortest distance between an atom of the substrate and one of the film.", "interface_dipole_eV": "How far joining raises the film's levels against the substrate's, from where a common vacuum level puts them."}, "search": ["the learned potential PET-MAD, with D3's dispersion, relaxed 32 placings of 2 pairs of endings, and has a work of separation of 0.97 J/m² for this one", "ZnGa₂Se₄ ends, before relaxing and in one cell of its face, in Se₂, ZnGa₂ at 1.5 Å, Se₄ at 2.9 Å (the cut goes through a plane of Se₄, and leaves it partly filled, with Se₂)", "LaCuO₃ ends, before relaxing and in one cell of its face, in Cu₂O₂, O₂ at 0.4 Å, La₂O₂ at 2.1 Å"], "other_endings": ["in the same DFT with LaCuO₃ ending in La₂O₂, Cu₂O₂ at 1.8 Å, O₂ at 2.1 Å, which ranks 0.47 J/m² behind: electron barrier −0.06 eV, hole barrier 2.48 eV, dipole −1.08 eV and work of separation 0.40 J/m², with a bare work function of 3.21 eV for LaCuO₃ and O–Se nearest across (its joined cell's furthest atom, of O, moved 0.76 Å; less sure, for charge in r²SCAN's own bands and a negative barrier)"], "bonding": "shortest distance across 1.80 Å (O–Ga, the film's atom first); contacts within 1.17 times their covalent radii and 0.7 Å of both atoms' shortest: O–Ga 1.7 per nm² at 1.80 Å, O–Se 3.3 per nm² at 1.80–1.83 Å, O–Zn 1.7 per nm² at 1.93 Å", "structure": {"cell_A": [[5.533, 0.0, 0.0], [0.0, 10.876, 0.0], [0.0, 0.0, 44.8]], "symbols": "Se Se Zn Ga Ga Se Se Se Se Zn Ga Ga Se Se Se Se Zn Ga Ga Se Se Se Se Zn Ga Ga Se Se Se Se Zn Ga Ga Se Se Se Se Zn Ga Ga Se Se Se Se Zn Ga Ga Se Se La La O O O O Cu Cu O O La La O O O O Cu Cu O O La La O O O O Cu Cu O O La La O O O O Cu Cu O O La La O O O O Cu Cu O O La La O O O O Cu Cu O O", "substrate_atoms": 49, "positions_from_the_learned_potential_A": [[1.45, 1.27, 7.13], [4.11, 4.16, 7.23], [0.33, 0.43, 8.97], [5.2, 5.01, 9.06], [2.74, 2.65, 8.48], [4.11, 6.92, 10.0], [1.46, 9.43, 10.04], [1.4, 3.94, 10.19], [4.12, 1.5, 10.2], [2.76, 5.48, 11.51], [2.79, 10.86, 11.49], [0.01, 8.17, 11.51], [1.34, 1.43, 12.81], [4.23, 4.01, 12.84], [4.06, 9.43, 12.95], [1.44, 6.89, 12.98], [0.0, 0.0, 14.28], [0.0, 5.44, 14.28], [2.77, 2.72, 14.28], [4.1, 6.89, 15.57], [1.47, 9.43, 15.61], [1.29, 3.99, 15.72], [4.2, 1.45, 15.75], [2.77, 5.44, 17.04], [2.77, 0.0, 17.04], [0.0, 8.16, 17.04], [1.33, 1.45, 18.34], [4.24, 3.99, 18.37], [4.06, 9.43, 18.48], [1.44, 6.89, 18.52], [0.0, 0.0, 19.81], [0.0, 5.44, 19.81], [2.77, 2.72, 19.81], [4.1, 6.93, 21.09], [1.49, 9.37, 21.09], [1.29, 4.01, 21.25], [4.2, 1.43, 21.28], [2.66, 5.59, 22.54], [2.87, 10.72, 22.55], [5.53, 8.19, 22.59], [1.22, 1.19, 23.64], [4.16, 4.16, 23.8], [4.17, 9.42, 24.13], [1.38, 7.0, 24.12], [0.37, 10.83, 25.55], [5.38, 5.58, 25.36], [2.63, 2.59, 24.87], [1.6, 4.19, 26.28], [4.28, 1.66, 26.22], [1.47, 10.09, 37.25], [4.5, 1.92, 37.25], [4.68, 9.91, 37.66], [1.29, 1.74, 37.67], [2.88, 3.29, 35.83], [3.09, 0.57, 35.82], [4.35, 9.99, 35.61], [1.63, 1.84, 35.61], [0.31, 0.39, 35.44], [0.13, 3.1, 35.44], [4.35, 1.84, 33.57], [1.61, 10.0, 33.57], [1.9, 1.82, 33.68], [4.07, 9.97, 33.68], [0.14, 0.53, 32.04], [0.29, 3.22, 31.94], [1.6, 1.78, 31.76], [4.36, 9.98, 31.75], [3.08, 3.08, 31.59], [2.9, 0.37, 31.65], [1.57, 9.87, 29.78], [4.41, 1.79, 29.93], [4.58, 10.22, 29.86], [1.29, 1.63, 29.83], [3.12, 3.1, 28.44], [3.44, 0.59, 27.43], [4.19, 4.59, 27.87], [1.8, 1.69, 27.94], [0.68, 0.09, 27.43], [0.59, 3.49, 27.6], [1.47, 4.65, 37.25], [4.5, 7.36, 37.25], [4.68, 4.47, 37.66], [1.29, 7.18, 37.67], [2.88, 8.72, 35.83], [3.09, 6.01, 35.82], [4.35, 4.55, 35.61], [1.63, 7.27, 35.61], [0.31, 5.82, 35.44], [0.13, 8.54, 35.44], [4.35, 7.28, 33.57], [1.61, 4.56, 33.57], [1.9, 7.26, 33.68], [4.07, 4.53, 33.68], [0.17, 5.96, 32.06], [0.32, 8.71, 31.9], [1.6, 7.24, 31.76], [4.39, 4.55, 31.76], [3.09, 8.51, 31.54], [2.91, 5.8, 31.65], [1.64, 4.48, 29.89], [4.33, 7.23, 29.71], [4.76, 4.63, 29.85], [1.28, 7.09, 29.9], [3.03, 8.72, 28.22], [2.8, 5.88, 28.3], [4.54, 9.86, 27.82], [1.63, 7.31, 27.97], [5.11, 6.06, 27.08], [0.22, 8.51, 28.16]], "relaxed_positions_A": [[1.45, 1.27, 7.13], [4.11, 4.16, 7.23], [0.33, 0.43, 8.97], [5.2, 5.01, 9.06], [2.74, 2.65, 8.48], [4.11, 6.92, 10.0], [1.46, 9.43, 10.04], [1.4, 3.94, 10.19], [4.12, 1.5, 10.2], [2.76, 5.48, 11.51], [2.79, 10.86, 11.49], [0.01, 8.17, 11.51], [1.34, 1.43, 12.81], [4.23, 4.01, 12.84], [4.06, 9.43, 12.95], [1.44, 6.89, 12.98], [0.0, 0.0, 14.28], [0.0, 5.44, 14.28], [2.77, 2.72, 14.28], [4.1, 6.89, 15.57], [1.47, 9.43, 15.61], [1.29, 3.99, 15.72], [4.2, 1.45, 15.75], [2.77, 5.44, 17.04], [2.77, 0.0, 17.04], [0.0, 8.16, 17.04], [1.33, 1.45, 18.34], [4.24, 3.99, 18.37], [4.06, 9.43, 18.48], [1.44, 6.89, 18.52], [0.0, 0.0, 19.81], [0.0, 5.44, 19.81], [2.77, 2.72, 19.81], [4.1, 6.93, 21.08], [1.49, 9.35, 21.08], [1.28, 4.0, 21.25], [4.2, 1.42, 21.28], [2.66, 5.59, 22.53], [2.87, 10.71, 22.53], [5.53, 8.19, 22.58], [1.21, 1.16, 23.63], [4.14, 4.13, 23.78], [4.16, 9.4, 24.13], [1.38, 6.99, 24.12], [0.36, 10.79, 25.55], [5.35, 5.56, 25.33], [2.58, 2.58, 24.87], [1.59, 4.21, 26.28], [4.31, 1.7, 26.2], [1.49, 10.09, 37.27], [4.52, 1.93, 37.27], [4.7, 9.91, 37.69], [1.3, 1.75, 37.69], [2.9, 3.29, 35.85], [3.11, 0.58, 35.84], [4.36, 10.0, 35.63], [1.64, 1.84, 35.63], [0.32, 0.39, 35.46], [0.15, 3.11, 35.46], [4.37, 1.85, 33.59], [1.63, 10.01, 33.59], [1.92, 1.82, 33.7], [4.09, 9.97, 33.71], [0.18, 0.51, 32.07], [0.27, 3.2, 31.95], [1.62, 1.79, 31.78], [4.37, 10.0, 31.77], [3.06, 3.13, 31.6], [2.95, 0.42, 31.65], [1.57, 9.88, 29.77], [4.41, 1.8, 29.95], [4.6, 10.21, 29.88], [1.29, 1.64, 29.84], [3.1, 3.11, 28.46], [3.5, 0.63, 27.46], [4.16, 4.58, 27.85], [1.82, 1.69, 27.95], [0.7, 0.1, 27.44], [0.58, 3.57, 27.63], [1.49, 4.65, 37.27], [4.52, 7.37, 37.27], [4.7, 4.48, 37.69], [1.3, 7.19, 37.69], [2.9, 8.73, 35.85], [3.11, 6.02, 35.84], [4.36, 4.56, 35.63], [1.64, 7.28, 35.63], [0.32, 5.83, 35.46], [0.15, 8.55, 35.46], [4.37, 7.29, 33.59], [1.63, 4.57, 33.59], [1.92, 7.26, 33.7], [4.09, 4.53, 33.71], [0.22, 5.94, 32.08], [0.3, 8.69, 31.93], [1.62, 7.25, 31.78], [4.41, 4.56, 31.77], [3.06, 8.56, 31.55], [2.96, 5.84, 31.66], [1.65, 4.5, 29.91], [4.34, 7.25, 29.7], [4.76, 4.65, 29.85], [1.32, 7.14, 29.9], [3.07, 8.75, 28.18], [2.8, 5.88, 28.31], [4.57, 9.88, 27.8], [1.66, 7.32, 27.96], [5.01, 6.04, 27.03], [0.24, 8.52, 28.15]], "largest_force_eV_per_A": 0.02}, "notes_on_the_results": {"warnings": ["ZnGa₂Se₄'s bare levels, and so the dipole, are those of its partly filled plane, and may be far from a real surface's. So may the line-up, where the crystals hardly bond.", "The joined cell has rearranged, moving an atom of O in LaCuO₃ by 1.2 Å, and another search could end elsewhere.", "The crystals have begun to react or mix, and the values include that. These atoms have lost at least half of their shortest bonds to their own crystal, and are bonded to the other: 1 O of LaCuO₃ (from Cu to Ga)."]}, "run_times": ["structure search with the learned potential PET-MAD and D3 (109 atoms): 353 s on 16 vCPUs (AMD EPYC).", "r²SCAN+rVV10 potentials and edges of a bulk crystal in our DFT code (7 atoms): 11 s on 16 vCPUs (AMD EPYC).", "HSE06 band edges of a bulk crystal in our DFT code (7 atoms): 11 s on 16 vCPUs (AMD EPYC).", "r²SCAN+rVV10 relaxation of a slab in our DFT code, 5 runs (49 to 109 atoms): 57 to 919 s each on 16 vCPUs (AMD EPYC, Intel Xeon).", "r²SCAN+rVV10 single point of a slab in our DFT code, 5 runs (49 to 109 atoms): 75 to 382 s each on 16 vCPUs (AMD EPYC)."]}